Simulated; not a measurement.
{"property": "cleavage with guests", "host": "Pt", "host_structure": "fcc", "plane": "(1 1 1)", "guest": "Cu on Pt sites", "coverage": "3.72 per nm², which is 1 in 4 of the plane's own cells", "series": ["The cleavage of fcc Pt on (1 1 1), with guests on Pt sites, 1 in 4 cells", "The cleavage of fcc Pt on (1 1 1), with Cu on Pt sites"], "definition": "The guests lie in an ordered sheet at the cut. The work of separation is the energy to part the crystal at a cut, per unit area, and so is the sum of the two new faces' energies. The rigid one moves the two sides apart with no atom relaxed, and the traction is its slope with the opening. The relaxed work's change for each guest is the guest's energy on the new face less that in the crystal, which is the segregation energy in Rice and Wang's theory of embrittlement. A negative one weakens the crystal. The number of guests is fixed, as in a fast fracture, and every cell is neutral. The relaxed work takes them from their lowest form in the crystal to their lowest on a face, and the rigid one parts the crystal as it has relaxed around them. The rigid values are those of one cut. The cut one layer further along, or one that leaves the guests on the other half, can be weaker. Other defects of the same atoms in the crystal, such as an interstitial guest beside a vacancy, weren't searched, and may be lower. The z axis is the plane's normal, so a slab's upper face is (1 1 1).", "method": "r²SCAN in VASP 6.6.1 (a patched build), on 28 sites that are 15.9 Å thick, in a cell of 5.57 × 5.57 Å at 60°, with about 12.5 Å of vacuum once they're apart. The learned potential PET-MAD ranked the plane's cuts, of which r²SCAN's lowest was taken, and searched the clean faces for a reconstruction in this cell. It then relaxed the guest from the faces' outermost Pt sites, and from each sort of Pt site in the crystal, in 22 relaxations. r²SCAN relaxed the lowest forms, and every value and structure here is DFT's. In the crystal the plane's lattice and the cell's lean were held, and its height relaxed on the coarser mesh, so the traction at no opening isn't quite zero. The guest was given no moment of its own in its relaxations. Proposed forms in which a layer peels off, or a whole dense plane of a clean face slides onto other sites, were left out, since in a metastable crystal they begin another phase. The slab's middle, with 4 of its atoms, was held as in the crystal. The rest was relaxed on 25 k-points, and the energy is on 64 k-points, with Methfessel–Paxton smearing of 0.16 eV and, where its faces differ, a dipole correction. A relaxation had that only if the slab has a gap and its two vacuum levels differ by over 1 eV. The closed cell has the same points in the plane, and its cut was opened by lengthening its third vector, with fewer points along that as it opens, which can move the curve's tail by up to 3% of the work. All values are from plane waves to 600 eV and the PAW datasets Pt_sv_GW and Cu_GW. Stresses were corrected for the basis's Pulay stress. The clean cells were run without spin. PBEsol, RPBE and r²SCAN+rVV10 repeated the key energies, and the traction at r²SCAN's peak, as single points on its structures, strained to their own lattices, but for r²SCAN+rVV10, which is on r²SCAN's. The other functionals had the starting moments of r²SCAN's magnetic states, and tried no others. Bader's charges are from critic2. Neighbours are listed out to 3.40 Å, or to 1.22 times the nearest one's distance if that is more, and gaps are those on the k-mesh. There is no spin–orbit coupling, zero-point motion or temperature.", "known_errors": "On the cases calculated so far, the main method missed its check against published measurements, most of them taken from abstracts or at second hand: against solutes' measured enthalpies of segregation to elements' surfaces, the sign was right in 63 of 69. The size was off by 85% (0.33 eV) at the median of 30, and typically 1.7 times the measured one, and the order was right in 87% of the pairs whose measurements differ by over 30%. In a few tests, a finer k-mesh, a thicker slab or single points in a second code, our DFT code, moved a guest's change in the relaxed work by about 0.01 eV, or under 1% of its cell's work. A harder search of 9 random cases moved none by over 0.01 eV. Those forms are included, but a face, or a guest on a site, may have a lower one too. The changes in the rigid work and the traction depend far more on the guest's form, and on how it lies to the cut: with N in AlN, two equally low forms give the first as 0.0 and −1.0 eV. ", "doubts": ["r²SCAN gives the unstrained Pt moments of up to 0.41 μB, which lower it by 3 meV an atom. It isn't a ferromagnet, so that was taken as the functional's error, and its own atoms were given no moments."], "change_in_the_relaxed_work_eV_per_guest": {"r2SCAN": 0.43, "PBEsol": 0.37, "RPBE": 0.34, "r2SCAN+rVV10": 0.38}, "agreement_on_that_change": "The methods agree on the sign. They span 0.09 eV, or 24% of their mean size.", "change_in_the_relaxed_work_percent": {"r2SCAN": 7.5, "PBEsol": 6.0, "RPBE": 7.7, "r2SCAN+rVV10": 5.4}, "change_in_the_rigid_work_eV_per_guest": {"r2SCAN": 0.44, "PBEsol": 0.38, "RPBE": 0.35, "r2SCAN+rVV10": 0.4}, "change_in_the_peak_traction_percent": {"r2SCAN": 5.8, "PBEsol": 3.6, "RPBE": 4.2, "r2SCAN+rVV10": 5.1}, "agreement_on_the_traction's_change": "The methods agree on the sign. They span 2.2 percentage points, or 47% of their mean size.", "relaxed_work_of_separation_J_per_m2": {"with_guests": {"r2SCAN": 3.66, "PBEsol": 3.94, "RPBE": 2.79, "r2SCAN+rVV10": 4.44}, "clean": {"r2SCAN": 3.41, "PBEsol": 3.72, "RPBE": 2.59, "r2SCAN+rVV10": 4.21}}, "peak_traction_GPa": {"with_guests": {"r2SCAN": 28.9, "PBEsol": 31.8, "RPBE": 24.5, "r2SCAN+rVV10": 31.4}, "clean": {"r2SCAN": 27.3, "PBEsol": 30.7, "RPBE": 23.5, "r2SCAN+rVV10": 29.9}}, "cut": {"bonds_broken_in_the_cell": "12 Pt–Pt of 2.79 Å", "outermost_atoms": "4 Pt on both faces", "gap_between_its_atomic_planes_ang": 2.27}, "perfect_crystal_r2SCAN": {"space_group": "Fm-3m (225)", "conventional_cell_to_which_the_indices_refer": {"a_ang": 3.94}, "atoms": [{"element": "Pt", "neighbours_ang": "12 Pt at 2.786", "bader_charge_e": 0.0}]}, "guest_in_the_crystal_r2SCAN": {"distance_from_the_cut's_middle_ang": 1.11, "neighbours_ang": "6 Pt at 2.730, 6 Pt at 2.786", "bader_charge_e": 0.48, "expansion_along_the_normal_ang": -0.08, "starts_on_the_coarser_mesh": [{"start": "one of the search's", "ended": "as the one given"}], "structure": {"cell_ang": [[5.572, 0.0, 0.0], [2.786, 4.825, 0.0], [-2.786, -1.608, 15.842]], "atoms_ang": ["Pt 1.393 0.804 1.104", "Pt 2.788 1.610 3.364", "Pt 4.179 2.413 5.651", "Pt 5.570 3.216 7.927", "Pt 6.965 4.021 10.186", "Pt 8.366 4.830 12.497", "Pt 2.794 3.212 1.082", "Pt 4.179 4.018 3.364", "Pt 5.570 4.826 5.651", "Pt 6.965 5.632 7.927", "Pt 8.360 6.432 10.215", "Pt 9.750 7.228 12.497", "Pt 11.143 8.042 14.710", "Pt 4.179 0.814 1.082", "Pt 5.569 1.610 3.364", "Pt 6.965 2.410 5.651", "Pt 8.360 3.216 7.927", "Pt 9.750 4.024 10.215", "Pt 11.135 4.830 12.497", "Pt 12.536 5.629 14.710", "Pt 5.563 3.212 1.082", "Pt 6.965 4.021 3.393", "Pt 8.360 4.826 5.651", "Pt 9.750 5.629 7.927", "Pt 11.141 6.432 10.215", "Pt 12.536 7.238 12.475", "Pt 13.929 8.042 14.710", "Cu 9.750 5.629 14.710"]}}, "guest_on_a_face_r2SCAN": {"face": "upper", "height_over_the_host's_outermost_atom_ang": -0.04, "neighbours_ang": "3 Pt at 2.722, 6 Pt at 2.786", "bader_charge_e": 0.43, "work_function_eV": {"upper_face": 5.54, "lower_face": 5.74}, "starts_on_the_coarser_mesh": [{"start": "one of the search's", "ended": "as the one given"}], "structure": {"cell_ang": [[5.572, 0.0, 0.0], [2.786, 4.825, 0.0], [0.0, 0.0, 26.1]], "atoms_ang": ["Pt 1.396 0.809 6.232", "Pt 2.789 1.613 8.543", "Pt 4.182 2.417 10.813", "Pt 5.575 3.222 13.074", "Pt 6.967 4.026 15.322", "Pt 8.368 4.834 17.626", "Pt 2.788 3.222 6.232", "Pt 4.182 4.026 8.543", "Pt 5.575 4.830 10.809", "Pt 6.967 5.634 13.074", "Pt 8.362 6.437 15.353", "Pt 9.753 7.234 17.626", "Pt 11.153 8.043 19.865", "Pt 4.182 0.809 6.232", "Pt 5.574 1.613 8.543", "Pt 6.967 2.418 10.809", "Pt 8.360 3.222 13.074", "Pt 9.753 4.028 15.353", "Pt 11.139 4.834 17.626", "Pt 12.539 5.642 19.865", "Pt 5.575 3.222 6.232", "Pt 6.967 4.026 8.540", "Pt 8.360 4.830 10.809", "Pt 9.753 5.634 13.074", "Pt 11.144 6.437 15.353", "Pt 12.539 7.243 17.612", "Pt 13.925 8.043 19.865", "Cu 9.753 5.634 19.828"]}}, "clean_slab_r2SCAN": {"work_function_eV": 5.73, "largest_move_from_the_crystal's_sites_ang": 0.02}, "rigid_opening_with_guests_r2SCAN": {"columns": ["opening_ang", "energy_J_per_m2", "traction_GPa"], "rows": ["0 | 0.0 | 0.01", "0.25 | 0.35 | 24.2", "0.45 | 0.898 | 28.9", "0.65 | 1.467 | 27.1", "0.9 | 2.082 | 21.8", "1.4 | 2.901 | 11.6", "2.2 | 3.45 | 3.6", "apart | 3.678 | –"]}, "rigid_opening_clean_r2SCAN": {"columns": ["opening_ang", "energy_J_per_m2", "traction_GPa"], "rows": ["0 | 0.0 | 0.3", "0.25 | 0.335 | 23.3", "0.45 | 0.857 | 27.3", "0.65 | 1.392 | 25.3", "0.9 | 1.962 | 20.0", "1.4 | 2.712 | 10.5", "2.2 | 3.211 | 3.26", "apart | 3.417 | –"]}, "run_times": ["r²SCAN relaxation of the crystal, in VASP (1 atoms): 177 s on 16 vCPUs (AMD EPYC).", "a search of cuts and their faces on the learned potential PET-MAD (7 atoms): 94 s on 16 vCPUs (AMD EPYC).", "r²SCAN relaxation of a slab, in VASP (7 atoms): 648 s on 16 vCPUs (AMD EPYC).", "r²SCAN relaxation of a slab, from a shake, in VASP (7 atoms): 1,343 s on 16 vCPUs (AMD EPYC).", "a search of faces in a wider cell on the learned potential PET-MAD (28 atoms): 255 s on 16 vCPUs (AMD EPYC).", "r²SCAN relaxation of a slab, in VASP, 2 runs (28 atoms): 602 to 2,150 s each on 32 vCPUs (Intel Xeon).", "r²SCAN relaxation of a slab, from a shake, in VASP (28 atoms): 2,604 s on 32 vCPUs (AMD EPYC).", "a search of a guest's sites on the learned potential PET-MAD (28 atoms): 61 s on 16 vCPUs (AMD EPYC).", "r²SCAN single point of the closed cell, in VASP, 3 runs (28 atoms): 256 to 2,197 s each on 32 vCPUs (AMD EPYC, Intel Xeon).", "r²SCAN single point of a slab, in VASP, 4 runs (28 atoms): 685 to 2,135 s each on 32 vCPUs (AMD EPYC, Intel Xeon).", "r²SCAN single point of a partly opened cut, in VASP, 12 runs (28 atoms): 699 to 1,789 s each on 32 vCPUs (AMD EPYC, Intel Xeon).", "PBEsol relaxation of the crystal, in VASP (1 atoms): 25 s on 16 vCPUs (AMD EPYC).", "PBEsol single point of the closed cell, in VASP, 2 runs (28 atoms): 296 to 328 s each on 32 vCPUs (AMD EPYC).", "PBEsol single point of a slab, in VASP, 4 runs (28 atoms): 361 to 2,426 s each on 32 vCPUs (AMD EPYC).", "PBEsol single point of a partly opened cut, in VASP, 2 runs (28 atoms): 390 to 536 s each on 32 vCPUs (AMD EPYC).", "RPBE relaxation of the crystal, in VASP (1 atoms): 25 s on 16 vCPUs (AMD EPYC).", "RPBE single point of the closed cell, in VASP, 2 runs (28 atoms): 309 to 351 s each on 32 vCPUs (AMD EPYC, Intel Xeon).", "RPBE single point of a slab, in VASP, 4 runs (28 atoms): 527 to 3,756 s each on 32 vCPUs (AMD EPYC, Intel Xeon).", "RPBE single point of a partly opened cut, in VASP, 2 runs (28 atoms): 371 to 732 s each on 32 vCPUs (AMD EPYC, Intel Xeon).", "r²SCAN+rVV10 single point of the closed cell, in VASP, 2 runs (28 atoms): 476 to 910 s each on 32 vCPUs (Intel Xeon).", "r²SCAN+rVV10 single point of a slab, in VASP, 4 runs (28 atoms): 836 to 1,774 s each on 32 vCPUs (AMD EPYC, Intel Xeon).", "r²SCAN+rVV10 single point of a partly opened cut, in VASP, 2 runs (28 atoms): 682 to 802 s each on 32 vCPUs (AMD EPYC, Intel Xeon).", "r²SCAN relaxation of the crystal with its guest, in VASP (28 atoms): 1,579 s on 32 vCPUs (AMD EPYC)."]}